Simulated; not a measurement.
{"material": "I4/mmm Ba₂ZnN₂(001) on I-42d ZnSiAs₂(101)", "family": "junctions of semiconductors and insulators", "design": {"substrate": "ZnSiAs2", "film": "Ba2ZnN2", "fit": 1}, "method": "One abrupt interface between two stoichiometric slabs in vacuum, at 0 K, with the film strained to the substrate. Indices are on the axes of each space group's standard setting. Each crystal was relaxed beforehand in r²SCAN+rVV10 in VASP. The learned potential PET-MAD ranked its faces and endings, and with D3 chose the arrangement, and but for magnetic metals and some other magnets set the film's thinning and inner displacements and each slab's far face, which DFT holds as they are. r²SCAN+rVV10 in our DFT code (PAW, 480 eV, dipole correction) relaxed up to 6 Å on each side of the interface, and the same atoms of each slab alone, for up to three pairs of endings. The values are those of the pair with the highest work of separation less the cost of its two cuts, which is the potential's less what the bare slabs gain in DFT. Band edges are those of the unstrained bulk crystals in HSE06, plus any spin–orbit shift from r²SCAN in VASP, lined up by the atoms' potentials in each slab's middle, and followed to the interface along any field there.", "check_against_measurements": {"summary": "The valence offsets were compared with published measurements on 103 pairs, whatever face was measured, and the conduction offsets on 40, many of them derived from measured gaps. They were 0.91 and 0.93 eV off (root mean square). Half of the valence offsets were within 0.38 eV, but 19 missed by over 1 eV, and the worst by 3.9 eV. Sorted afterwards, those with a face that is said to be made neutral by a partly filled plane, or with a warning of a field, did no better than predicting no change, and those with a gap of over 6 eV were about 1.2 eV off. The work and the dipole are unchecked. About a fifth of the library was added after this comparison: most of its magnets, ordered alloys and semimetals, every crystal of over 24 atoms, and those with Pr, Nd or a noble gas.", "properties": {"valence offset": {"bar": "missed, with a mean error in a change of 0.92 eV, against a bar of 0.35 and 1.76 for predicting no change", "least_change_taken_as_resolved": "0.95 eV"}, "conduction offset": {"bar": "missed, with a mean error in a change of 0.70 eV, against a bar of 0.35 and 1.42 for predicting no change", "least_change_taken_as_resolved": "0.95 eV"}}}, "known_limit": "Our DFT code often warns that a k-mesh, which is shifted off Γ, lacks the crystal's symmetry. For 107 bulk crystals with that warning, the HSE06 gaps were within 0.1 eV of VASP's. Its effect on the slabs is untested.", "warnings": ["Nothing tests how far the two crystals would react in time, or whether this interface could be grown. Other faces, endings or oxygen contents can give very different values."], "caution": "Some of these results are doubtful; see the notes after them.", "substrate": {"formula": "ZnSiAs2", "space_group": "I-42d", "lattice_lengths_A": [5.592, 5.592, 10.902], "face": "(101)", "cells_in_the_ending": 2, "outer_planes_before_relaxing": "Zn, As at 0.6 Å, Zn at 1.2 Å, As₂ at 1.9 Å", "on_the_relaxed_bare_face": "each element's outermost atom lies at a depth of 0.0 Å for As, 0.5 Å for Zn and 2.0 Å for Si", "hse06_gap_eV": 1.69, "r2scan_rvv10_gap_without_spin_orbit_coupling_eV": 1.37, "spin_orbit_coupling_included": true, "bare_ionisation_energy_eV": 5.19, "bare_electron_affinity_eV": 3.5}, "film": {"formula": "Ba2ZnN2", "space_group": "I4/mmm", "lattice_lengths_A": [4.146, 4.146, 12.914], "face": "(001)", "cells_in_the_ending": 1, "outer_planes_before_relaxing": "BaN, Zn at 2.0 Å", "on_the_relaxed_bare_face": "each element's outermost atom lies at a depth of 0.0 Å for Ba, 0.4 Å for N and 2.1 Å for Zn", "note": "The lattice lengths are the unstrained crystal's, and the bare levels the strained film's.", "hse06_gap_eV": 1.18, "r2scan_rvv10_gap_without_spin_orbit_coupling_eV": 0.67, "spin_orbit_coupling_included": true, "bare_ionisation_energy_eV": 2.19, "bare_electron_affinity_eV": 1.01}, "fit": "4 cells of Ba₂ZnN₂(001) on 2 of ZnSiAs₂(101), with [1-10] along [010], in 68.5 Å² and 160 atoms; the film is strained by +4.5% and −4.6% in the plane and +0.6% along its normal", "values": {"valence_offset_eV": -0.06, "conduction_offset_eV": -0.57, "work_of_separation_J_per_m2": 0.89, "shortest_distance_across_A": 1.91, "interface_dipole_eV": -3.06, "alignment": "between types I and II, as the two valence edges are nearly level"}, "standard_errors": {}, "definitions": {"valence_offset_eV": "The film's valence edge less the substrate's.", "conduction_offset_eV": "The film's conduction edge less the substrate's.", "work_of_separation_J_per_m2": "The energy to part the interface into two relaxed slabs, with the film still strained.", "shortest_distance_across_A": "The shortest distance between an atom of the substrate and one of the film.", "interface_dipole_eV": "How far joining raises the film's levels against the substrate's, from where a common vacuum level puts them."}, "search": ["the learned potential PET-MAD, with D3's dispersion, relaxed 32 placings, and has a work of separation of 0.88 J/m² for this one", "ZnSiAs₂(101) is made neutral by a partly filled outer plane, and ends, before relaxing and in 2 cells of its face, in Zn, As at 0.6 Å, Zn at 1.2 Å, As₂ at 1.9 Å", "Ba₂ZnN₂ ends, before relaxing and in one cell of its face, in BaN, Zn at 2.0 Å"], "other_endings": [], "bonding": "shortest distance across 1.91 Å (N–Zn, the film's atom first); contacts within 1.17 times their covalent radii and 0.7 Å of both atoms' shortest: N–Zn 1.5 per nm² at 1.91 Å, Ba–Zn 1.5 per nm² at 3.26 Å, Ba–As 8.8 per nm² at 3.27–3.85 Å, Ba–Si 1.5 per nm² at 3.66 Å", "structure": {"cell_A": [[5.592, 0.0, 0.0], [0.0, 12.252, 0.0], [0.0, 0.0, 64.0]], "symbols": "Zn As Zn As As Si Si As As Si Si As As Zn Zn As As Zn Zn As As Si Si As As Si Si As As Zn Zn As As Zn Zn As As Si Si As As Si Si As As Zn Zn As As Zn Zn As As Si Si As As Si Si As As Zn Zn As As Zn Zn As As Si Si As As Si Si As As Zn As Zn Ba N Zn N Ba Ba N Zn N Ba Ba N Zn N Ba Ba N Zn N Ba Ba N Zn N Ba Ba N Zn N Ba Ba N Zn N Ba Ba N Zn N Ba Ba N Zn N Ba Ba N Zn N Ba Ba N Zn N Ba Ba N Zn N Ba Ba N Zn N Ba Ba N Zn N Ba Ba N Zn N Ba Ba N Zn N Ba", "substrate_atoms": 80, "positions_from_the_learned_potential_A": [[0.09, 0.06, 7.25], [1.81, 1.49, 6.73], [0.43, 3.08, 7.97], [4.02, 11.01, 8.23], [1.57, 5.23, 8.14], [2.78, 0.74, 8.75], [0.32, 6.82, 9.27], [1.38, 8.84, 9.18], [4.14, 2.59, 9.43], [5.56, 10.58, 10.01], [2.82, 4.46, 9.99], [1.4, 0.14, 10.6], [4.14, 6.33, 10.64], [0.02, 2.03, 11.29], [2.72, 8.25, 11.22], [4.25, 10.02, 11.9], [1.48, 3.9, 11.88], [2.8, 11.87, 12.51], [5.59, 5.75, 12.51], [4.19, 1.5, 13.2], [1.4, 7.63, 13.2], [2.8, 3.32, 13.76], [5.59, 9.45, 13.76], [1.33, 11.3, 14.38], [4.12, 5.17, 14.38], [5.59, 0.9, 15.0], [2.8, 7.02, 15.0], [1.4, 2.71, 15.56], [4.19, 8.84, 15.56], [5.59, 4.6, 16.24], [2.8, 10.72, 16.24], [4.26, 0.32, 16.86], [1.47, 6.45, 16.86], [2.8, 2.17, 17.49], [5.59, 8.3, 17.49], [4.19, 4.05, 18.17], [1.4, 10.18, 18.17], [2.8, 5.87, 18.73], [5.59, 12.0, 18.73], [1.33, 1.6, 19.35], [4.12, 7.72, 19.35], [5.59, 3.45, 19.97], [2.8, 9.57, 19.97], [1.4, 5.27, 20.53], [4.19, 11.39, 20.53], [5.59, 7.15, 21.22], [2.8, 1.02, 21.22], [4.26, 2.87, 21.84], [1.47, 9.0, 21.84], [2.8, 4.72, 22.46], [5.59, 10.85, 22.46], [4.19, 6.61, 23.15], [1.4, 0.48, 23.15], [2.8, 8.42, 23.71], [5.59, 2.3, 23.71], [1.33, 4.15, 24.33], [4.12, 10.27, 24.33], [5.59, 6.0, 24.95], [2.8, 12.13, 24.95], [1.4, 7.82, 25.51], [4.19, 1.69, 25.51], [0.02, 9.73, 26.18], [2.81, 3.57, 26.16], [4.26, 5.42, 26.79], [1.47, 11.56, 26.83], [2.82, 7.29, 27.42], [5.51, 1.11, 27.55], [4.19, 9.2, 28.06], [1.43, 2.96, 28.03], [2.83, 11.06, 28.72], [0.03, 4.73, 28.59], [1.28, 6.68, 29.22], [4.13, 0.59, 29.54], [0.02, 8.61, 29.85], [2.57, 2.38, 30.03], [1.34, 10.46, 30.47], [4.27, 4.06, 30.38], [3.33, 6.23, 30.36], [4.51, 7.84, 31.74], [2.9, 9.66, 32.21], [5.57, 6.69, 57.27], [2.77, 6.69, 56.85], [2.76, 6.68, 55.04], [2.75, 6.67, 53.23], [5.55, 6.68, 53.07], [2.76, 6.68, 50.63], [5.56, 6.67, 50.43], [5.56, 6.67, 48.6], [5.56, 6.67, 46.78], [2.76, 6.67, 46.57], [5.56, 6.68, 44.13], [2.76, 6.67, 43.93], [2.76, 6.67, 42.1], [2.76, 6.67, 40.28], [5.56, 6.67, 40.07], [2.78, 6.74, 37.6], [5.37, 6.26, 37.58], [0.15, 7.14, 36.06], [1.05, 8.27, 34.99], [1.91, 6.55, 33.26], [5.57, 0.56, 57.27], [2.77, 0.56, 56.85], [2.76, 0.55, 55.04], [2.75, 0.54, 53.23], [5.55, 0.55, 53.07], [2.76, 0.55, 50.63], [5.56, 0.55, 50.43], [5.56, 0.55, 48.6], [5.56, 0.54, 46.78], [2.76, 0.55, 46.57], [5.56, 0.55, 44.13], [2.76, 0.55, 43.93], [2.76, 0.55, 42.1], [2.76, 0.54, 40.28], [5.56, 0.55, 40.07], [2.77, 0.53, 37.56], [5.58, 0.38, 37.5], [5.57, 0.73, 35.72], [5.54, 0.99, 33.95], [2.8, 0.81, 33.11], [2.77, 9.75, 57.27], [5.57, 9.75, 56.85], [5.56, 9.74, 55.04], [5.55, 9.73, 53.23], [2.76, 9.74, 53.07], [5.56, 9.74, 50.63], [2.76, 9.74, 50.43], [2.76, 9.73, 48.6], [2.76, 9.73, 46.78], [5.56, 9.74, 46.57], [2.76, 9.74, 44.13], [5.56, 9.74, 43.93], [5.56, 9.73, 42.1], [5.56, 9.73, 40.28], [2.76, 9.74, 40.07], [5.55, 9.91, 37.59], [2.87, 9.58, 37.45], [2.57, 9.53, 35.54], [2.9, 10.53, 33.89], [0.05, 10.36, 33.65], [2.77, 3.63, 57.27], [5.57, 3.62, 56.85], [5.56, 3.61, 55.04], [5.55, 3.61, 53.23], [2.76, 3.61, 53.07], [5.56, 3.61, 50.63], [2.76, 3.61, 50.43], [2.76, 3.61, 48.6], [2.76, 3.6, 46.78], [5.56, 3.61, 46.57], [2.76, 3.61, 44.13], [5.56, 3.61, 43.93], [5.56, 3.61, 42.1], [5.56, 3.6, 40.28], [2.76, 3.61, 40.07], [5.53, 3.62, 37.61], [2.79, 3.29, 37.52], [2.64, 3.67, 35.76], [2.35, 4.15, 34.07], [5.5, 3.42, 33.35]], "relaxed_positions_A": [[0.09, 0.06, 7.25], [1.81, 1.49, 6.73], [0.43, 3.08, 7.97], [4.02, 11.01, 8.23], [1.57, 5.23, 8.14], [2.78, 0.74, 8.75], [0.32, 6.82, 9.27], [1.38, 8.84, 9.18], [4.14, 2.59, 9.43], [5.56, 10.58, 10.01], [2.82, 4.46, 9.99], [1.4, 0.14, 10.6], [4.14, 6.33, 10.64], [0.02, 2.03, 11.29], [2.72, 8.25, 11.22], [4.25, 10.02, 11.9], [1.48, 3.9, 11.88], [2.8, 11.87, 12.51], [5.59, 5.75, 12.51], [4.19, 1.5, 13.2], [1.4, 7.63, 13.2], [2.8, 3.32, 13.76], [5.59, 9.45, 13.76], [1.33, 11.3, 14.38], [4.12, 5.17, 14.38], [5.59, 0.9, 15.0], [2.8, 7.02, 15.0], [1.4, 2.71, 15.56], [4.19, 8.84, 15.56], [5.59, 4.6, 16.24], [2.8, 10.72, 16.24], [4.26, 0.32, 16.86], [1.47, 6.45, 16.86], [2.8, 2.17, 17.49], [5.59, 8.3, 17.49], [4.19, 4.05, 18.17], [1.4, 10.18, 18.17], [2.8, 5.87, 18.73], [5.59, 12.0, 18.73], [1.33, 1.6, 19.35], [4.12, 7.72, 19.35], [5.59, 3.45, 19.97], [2.8, 9.57, 19.97], [1.4, 5.27, 20.53], [4.19, 11.39, 20.53], [5.59, 7.15, 21.22], [2.8, 1.02, 21.22], [4.26, 2.87, 21.84], [1.47, 9.0, 21.84], [2.8, 4.72, 22.46], [5.59, 10.85, 22.46], [4.19, 6.61, 23.15], [1.4, 0.48, 23.15], [2.8, 8.42, 23.71], [5.59, 2.3, 23.71], [1.33, 4.15, 24.33], [4.12, 10.27, 24.33], [5.59, 6.0, 24.95], [2.8, 12.13, 24.95], [1.4, 7.82, 25.51], [4.19, 1.69, 25.51], [0.03, 9.73, 26.18], [2.83, 3.58, 26.14], [4.26, 5.43, 26.8], [1.48, 11.57, 26.83], [2.83, 7.31, 27.41], [5.51, 1.08, 27.53], [4.21, 9.2, 28.08], [1.39, 2.97, 28.0], [2.82, 11.01, 28.71], [0.07, 4.81, 28.58], [1.31, 6.71, 29.25], [4.17, 0.52, 29.57], [0.03, 8.62, 29.87], [2.77, 2.41, 29.81], [1.33, 10.49, 30.46], [4.32, 4.08, 30.39], [3.34, 6.26, 30.39], [4.52, 7.86, 31.77], [2.88, 9.68, 32.2], [5.54, 6.72, 57.29], [2.75, 6.72, 56.87], [2.74, 6.71, 55.07], [2.73, 6.7, 53.25], [5.53, 6.71, 53.09], [2.73, 6.71, 50.66], [5.53, 6.7, 50.45], [5.53, 6.7, 48.63], [5.53, 6.7, 46.8], [2.73, 6.71, 46.59], [5.53, 6.71, 44.16], [2.74, 6.7, 43.95], [2.73, 6.7, 42.13], [2.73, 6.7, 40.31], [5.53, 6.71, 40.1], [2.75, 6.77, 37.6], [5.35, 6.3, 37.6], [0.12, 7.16, 36.06], [1.04, 8.31, 35.02], [1.91, 6.6, 33.29], [5.54, 0.59, 57.29], [2.75, 0.59, 56.87], [2.74, 0.58, 55.07], [2.73, 0.57, 53.25], [5.53, 0.58, 53.09], [2.73, 0.58, 50.66], [5.53, 0.58, 50.45], [5.53, 0.58, 48.63], [5.53, 0.57, 46.8], [2.73, 0.58, 46.59], [5.53, 0.58, 44.16], [2.74, 0.58, 43.95], [2.73, 0.58, 42.13], [2.73, 0.57, 40.31], [5.53, 0.58, 40.1], [2.74, 0.57, 37.56], [5.55, 0.41, 37.5], [5.53, 0.76, 35.72], [5.47, 1.03, 33.95], [2.72, 0.84, 33.12], [2.75, 9.78, 57.29], [5.54, 9.78, 56.87], [5.53, 9.77, 55.07], [5.52, 9.76, 53.25], [2.73, 9.77, 53.09], [5.53, 9.77, 50.66], [2.74, 9.77, 50.45], [2.73, 9.77, 48.63], [2.73, 9.76, 46.8], [5.53, 9.77, 46.59], [2.73, 9.77, 44.16], [5.53, 9.77, 43.95], [5.53, 9.77, 42.13], [5.53, 9.76, 40.31], [2.73, 9.77, 40.1], [5.52, 9.93, 37.6], [2.84, 9.64, 37.45], [2.57, 9.59, 35.54], [2.88, 10.58, 33.89], [0.01, 10.39, 33.66], [2.75, 3.66, 57.29], [5.54, 3.66, 56.87], [5.53, 3.64, 55.07], [5.52, 3.64, 53.25], [2.73, 3.64, 53.09], [5.53, 3.64, 50.66], [2.74, 3.64, 50.45], [2.73, 3.64, 48.63], [2.73, 3.63, 46.8], [5.53, 3.64, 46.59], [2.73, 3.64, 44.16], [5.53, 3.64, 43.95], [5.53, 3.64, 42.13], [5.53, 3.63, 40.31], [2.73, 3.64, 40.1], [5.5, 3.65, 37.64], [2.74, 3.35, 37.53], [2.62, 3.7, 35.75], [2.37, 4.15, 34.03], [5.42, 3.49, 33.42]], "largest_force_eV_per_A": 0.135}, "notes_on_the_results": {"warnings": ["ZnSiAs₂'s bare levels, and so the dipole, are those of its partly filled plane, and may be far from a real surface's. So may the line-up, where the crystals hardly bond.", "Alone, the slab of Ba₂ZnN₂ has states deep in its gap, as a face that isn't fully reconstructed does. Its bare levels, the dipole and the work may therefore be far from a real surface's, and so may the line-up where the crystals hardly bond.", "The joined cell has next to no gap in r²SCAN, so the offsets depend on how the states there are filled.", "The joined cell has rearranged, moving an atom of N in Ba₂ZnN₂ by 2.3 Å, and another search could end elsewhere.", "The crystals have begun to react or mix, and the values include that. These atoms have lost at least half of their shortest bonds to their own crystal, and are bonded to the other: 1 Ba of Ba₂ZnN₂ (from N to Zn).", "Relaxation hadn't settled in the joined cell (0.14 eV/Å)."]}, "run_times": ["structure search with the learned potential PET-MAD and D3 (160 atoms): 366 s on 16 vCPUs (AMD EPYC).", "r²SCAN+rVV10 potentials and edges of a bulk crystal in our DFT code, 2 runs (5 to 8 atoms): 5 to 8 s each on 16 vCPUs (AMD EPYC).", "HSE06 band edges of a bulk crystal in our DFT code, 2 runs (5 to 8 atoms): 9 to 18 s each on 16 vCPUs (Intel Xeon).", "r²SCAN+rVV10 relaxation of a slab in our DFT code, 4 runs (80 to 160 atoms): 483 to 3,915 s each on 16 vCPUs (AMD EPYC).", "r²SCAN+rVV10 single point of a slab in our DFT code, 2 runs (80 to 160 atoms): 219 to 1,205 s each on 16 vCPUs (AMD EPYC).", "r²SCAN+rVV10 relaxation of a slab in our DFT code (80 atoms): 321 s on 16 vCPUs (Intel Xeon).", "r²SCAN+rVV10 single point of a slab in our DFT code (80 atoms): 208 s on 16 vCPUs (Intel Xeon)."]}